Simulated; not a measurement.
{"reaction": "ZnCl2 + HI → ZnClI + HCl", "what": "Protolysis in the gas: the I of HI takes the place of Cl on Zn, and that leaves with its H.", "about": "One reaction of two uncharged molecules in the gas. The first is a precursor for atomic layer or chemical vapour deposition, a fragment of one or the product of its earlier exchanges, and the other a co-reactant, etchant, by-product or radical that it may meet. Such reactions run where doses overlap, and are only analogues of those on a surface. The reaction was listed by rule, so the same pair may react faster in another way, and its molecules may never have been made. Each is taken as a monomer, though some, such as BH3 and many of Al's, dimerise. Formulas show which atoms are joined, and no multiple bonds.", "method": {"program": "PySCF 2.15.1, in Gaussian basis sets with density fitting. Elements beyond Kr have scalar-relativistic core potentials, and lighter ones no relativity.", "search": "The learned potential OrbMol-v2 searched each molecule's shapes, conformers and spins. It sought the path from random guesses with the bonds half made, and by drawing the free molecules together, and followed each saddle down on both sides. Isomers of one complex are taken to interconvert freely.", "structures": "The lowest few forms of each molecule and the lowest path's saddles were relaxed in ωB97X-D3(BJ), in def2-TZVP with def2-SVP on C and H. So were that path's intermediates, and the reactants' complex and the deepest one where the potential binds them by over 34 kJ/mol, in one whole spin. That functional also gave the harmonic vibrations (by finite differences), the dipoles, the Mayer bond orders and the Hirshfeld charges, whose free atoms are spherical, spin-restricted Hartree–Fock ones.", "energies": "Single points on those structures in def2-TZVPD, with no counterpoise correction. ωB97M-V is the main method, and each molecule has the spin that is lowest in it. Open shells are unrestricted, and so is a singlet saddle, pair's complex or molecule with a partly filled d shell, where ωB97X-D3(BJ) finds that lower. Those states were tested for stability only in that functional, from which the others start. The d⁰ molecules of Cr, Ru and Os were tested too, unless a doubt says otherwise, but are taken as open shells only where all four functionals prefer that by 8 kJ/mol or more, since exact exchange favours it. Other singlet molecules are restricted and untested. r²SCAN has no exact exchange, and usually puts barriers too low. Spin–orbit coupling is left out, but for the levels of free O, OH and halogen atoms, which are from separate first-order PBE0 runs in our DFT code.", "CCSD(T)": "On restricted Hartree–Fock orbitals with a frozen core, in def2-TZVPP, plus MP2's change on going to def2-QZVPP. It isn't extrapolated to a complete basis. Transition metals' outer s and p shells, and the d shells of Ga to Br and In to I, are correlated in these valence bases with no counterpoise correction, which overbinds their saddles and complexes (by up to 26 kJ/mol, or 39%, in a few tests in MP2).", "thermal_terms": "Ideal gases at 1 bar, of rigid rotors with unscaled harmonic vibrations, each in one conformer. The entropy of modes under about 100 cm⁻¹ is damped by Grimme's formula. All the methods share these terms.", "rates": "Transition-state theory from the free reactants over each saddle, with Eckart's tunnelling. That is in series with their meeting, as hard spheres 5 Å across, and with the products' parting, by detailed balance with such a meeting (or for a single product, with its falling apart at kT/h). They're forward rates, in the limit of high pressure, with any complex in a steady state. An error of 10 kJ/mol changes one eightfold at 300 °C. The shared entropies' error can be tenfold too, and isn't in the spread."}, "known_errors": ["Against measurements on small molecules, ωB97M-V missed three of our five marks. Its reaction enthalpies are off by 7 kJ/mol on average (8%) in 27 cases with no transition metal, which passed, and by 20 (24%) in 14 with one, which missed. Its 16 rates of abstraction are off threefold on average, which passed. Its 12 other rates are off twentyfold, and their changes between like cases by 106%, which missed. The worst are its only two of transition metals: Ti(NMe2)4 with NH3 is ten million times too slow, for no known reason, and Fe(CO)4 with H2, which changes spin, 20,000 times too fast. Its 20 activation energies are off by 7 kJ/mol (42%), which missed. In that order CCSD(T), which lacks that Ti case, is off by 6%, 16%, elevenfold, eightfold and 21%. Four more cases have no calculated rate. Nearly all the rates are of silanes and germanes, and none is of Mo, W, Ru, Rh or Ir, nor of an exchange between centres, a silylation, an addition to an oxo or a transfer of O.", "In 47 random cases with a rate, most of them small, a separate search from other random starts gave one over ten times higher in 1 (2%), by 300,000 times, and over ten times lower in 2.", "DFT refines only the potential's lowest saddle for a stage, unless that fails. "], "molecules": {"ZnCl2": {"spin": "singlet", "reacting_bonds": ["Zn–Cl 2.08 Å, order 1.10"], "charges_e": ["Zn +0.56"], "dipole_D": 0.03, "symmetry_number": 2}, "HI": {"spin": "singlet", "reacting_bonds": ["H–I 1.61 Å, order 0.99"], "dipole_D": 0.51, "symmetry_number": 1}, "ZnClI": {"spin": "singlet", "reacting_bonds": ["Zn–I 2.39 Å, order 1.20"], "charges_e": ["Zn +0.49"], "dipole_D": 0.82, "symmetry_number": 1}, "HCl": {"spin": "singlet", "reacting_bonds": ["H–Cl 1.28 Å, order 0.99"], "dipole_D": 1.26, "symmetry_number": 1}}, "reaction_enthalpy_at_298_K_kJ_mol": {"ωB97M-V": -22.8, "PW6B95-D3(BJ)": -25.2, "PBE0-D3(BJ)": -26.1, "r²SCAN-D4": -22.5, "CCSD(T)": -22.8, "range": "3.6 kJ/mol, 15% of their mean size", "signs": "agree"}, "of_which_zero_point_kJ_mol": 2.3, "reaction_entropy_at_298_K_J_mol_K": 3.7, "ωB97M-V_reaction_free_energy_at_1_bar_kJ_mol": {"100 °C": -24.0, "200 °C": -24.2, "300 °C": -24.4, "400 °C": -24.5}, "paths": [{"whole_spin": "singlet", "tries": 192, "path": "The lowest found. A lower one may exist.", "stages": [{"saddle_between": "the reactants' complex and the products' complex, by descents in DFT", "imaginary_mode_cm-1": "637i", "enthalpy_over_the_free_reactants_at_298_K_kJ_mol": {"ωB97M-V": 5.8, "PW6B95-D3(BJ)": -4.5, "PBE0-D3(BJ)": -14.9, "r²SCAN-D4": -19.2, "CCSD(T)": 1.0, "range": "25.0 kJ/mol, 275% of their mean size", "signs": "differ"}, "of_which_zero_point_kJ_mol": -2.6, "entropy_at_298_K_J_mol_K": -119.8, "parting": ["Zn–Cl 2.26 Å, order 0.70", "H–I 1.81 Å, order 0.60"], "forming": ["Zn–I 2.64 Å, order 0.61", "H–Cl 1.70 Å, order 0.32"], "charge_on_the_first_reactants_atoms_e": -0.04, "structure_Å": "Zn 0.00 0.00 0.00; Cl -0.66 -1.54 1.28; Cl 1.84 0.67 -1.13; I -1.16 2.14 -1.00; H 0.56 1.76 -1.39"}]}], "rates": {"°C": [100, 200, 300, 400], "log10_rate_constant_cm3_per_molecule_and_s": {"ωB97M-V": [-13.4, -13.1, -12.8, -12.7], "PW6B95-D3(BJ)": [-12.1, -12.0, -12.0, -11.9], "PBE0-D3(BJ)": [-10.6, -10.9, -11.0, -11.1], "r²SCAN-D4": [-10.1, -10.4, -10.7, -10.8], "CCSD(T)": [-12.7, -12.6, -12.4, -12.3], "range": [3.3, 2.7, 2.1, 1.9]}, "ωB97M-V_log10_chance_per_collision": [-3.8, -3.6, -3.4, -3.2], "ωB97M-V_limited_at_300_°C_by": "a saddle", "ωB97M-V_tunnelling_factor_at_the_highest_saddle": [1.3, 1.2, 1.1, 1.1]}, "run_times": ["search over shapes, conformers and spins, with the learned potential OrbMol-v2, 4 runs (2 to 3 atoms): 7 to 16 s each on 4 vCPUs (AMD EPYC, Intel Xeon).", "ωB97X-D3(BJ) relaxations and vibrations, and single points in four functionals, in PySCF, 4 runs (2 to 3 atoms): 8 to 68 s each on 4 vCPUs (AMD EPYC, Intel Xeon).", "search for a reaction's path, with the learned potential OrbMol-v2, 2 runs (5 atoms): 84 to 132 s each on 16 vCPUs (AMD EPYC).", "ωB97X-D3(BJ) saddle search and vibrations, and single points in four functionals, in PySCF (5 atoms): 373 s on 8 vCPUs (AMD EPYC).", "CCSD(T) in a triple-zeta basis, and MP2 in that and a quadruple-zeta one, in PySCF, 2 runs (3 to 5 atoms): 166 to 619 s each on 8 vCPUs (AMD EPYC).", "CCSD(T) in a triple-zeta basis, and MP2 in that and a quadruple-zeta one, in PySCF, 3 runs (2 to 3 atoms): 4 to 117 s each on 4 vCPUs (AMD EPYC, Intel Xeon)."]}